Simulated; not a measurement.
{"property": "how strain changes a point defect's energies", "host": "α-Al2O3", "formula": "Al2O3", "defect": "C on a site of O", "symbol": "C_O", "method": "Plane-wave PAW DFT, in a supercell of 190 sites with one k-point away from Γ, Gaussian smearing of 0.01 eV and no symmetry, at 0 K and without vibrations, dispersion or spin–orbit coupling. Each charge starts from its own lowest site, structure and spin, which a search of many sites, rebonded shapes and random moves had found in r²SCAN and HSE06, without strain and with an older build. HSE06 relaxed the atoms to 0.005 eV/Å without strain, and to 0.01 at each strain of the series. DD-r²SCAN and r²SCAN each moved the atoms again, without strain. Each method has its own lattice and elastic constants, and its cutoff's middle is 510 eV in HSE06, 570 eV in DD-r²SCAN and 570 eV in r²SCAN. DD-r²SCAN is a dielectric-dependent global hybrid on r²SCAN, whose 32.2% of exact exchange is the inverse of r²SCAN's optical permittivity. G₀W₀ gives only the slope of the host's gap, on r²SCAN's orbitals and lattice and among 4×4×4 k-points. Each relaxed cell was searched for lower electronic states, with an open shell's net spin held. A strained one starts from the unstrained structure and magnetic order, so another form may come lower under strain. Dipoles come from the stress less the perfect supercell's, averaged over the defect's own symmetry. Charged formation energies have Kumagai and Oba's correction, with r²SCAN's static permittivity and its slope in the strain. Their dipoles take the band edge's own slope, in place of the program's estimated offset.", "known_error": "Against measurements, and as a share of their mean size, HSE06 missed the volumes of 12 dopants in Si, Ge, GaAs and diamond by 20% on average, the pressure shifts of 16 levels in Si, Ge, GaAs and InP by 19%, and the traceless dipoles of 6 defects in Si and diamond by 26%, with every clear sign right. Most of those levels' shifts are largely the band's own. No other host was checked, and so no oxide or nitride.", "definitions": "Strain and stress are positive in tension. The conventional cell's a lies along x and its b in the plane of x and y, and tensors are listed as xx, yy, zz, yz, xz and xy. The elastic dipole is minus the formation energy's slope in the strain, with the atoms' chemical potentials fixed. The relaxation volume is that energy's slope in the pressure, where 1 Å³ is 6.24 meV/GPa. It's the crystal's change of volume at a fixed number of sites. An atom's listed neighbours are only its nearest, and may leave out bonds that are over about a tenth longer. A charged defect's values depend on where its electrons go, and have the Fermi level tied to the valence band's top unless they name the conduction band. Where a strain splits either edge, dipoles and slopes take its mean, while the series takes the highest valence state and the lowest conduction one. Under biaxial strain the crystal is a film on the named plane with a free face, and under uniaxial stress a bar along the named direction with free sides, both by linear elasticity. Slopes are for the printed orientation under each equivalent plane or direction. The series takes at each sign the one that lowers the energy most, as if the defect could turn. Each charge is oriented and turned by itself, so the difference of two charges' printed slopes needn't be a level's. The values hold only for the printed form and its copies under the host's symmetry. Any form on an unlike site or along an unlike bond wasn't strained, though it can lie close in energy and have slopes of the other sign.", "notes": ["By the search it can also take the charge +2, +3, +4 and +6, at which it wasn't strained.", "All the methods share a supercell and k-point that needn't have the host's symmetry. Where an unpaired electron has nearly equal orbitals to choose from, that can pick one or turn the dipole."], "host_crystal": {"space_group": "R-3c", "a_b_c_Å": {"HSE06": [4.753, 4.753, 12.98], "DD-r²SCAN": [4.719, 4.719, 12.89], "r²SCAN": [4.759, 4.759, 12.996]}, "volume_per_atom_Å3": {"HSE06": 8.46, "DD-r²SCAN": 8.29, "r²SCAN": 8.5}, "bulk_modulus_GPa": {"HSE06": 258, "DD-r²SCAN": 277, "r²SCAN": 255}, "elastic_constants_in_HSE06_GPa": {"C11": 500, "C12": 166, "C13": 121, "C14": 21, "C24": -21, "C33": 503, "C44": 150, "C56": 21, "C66": 167}, "band_gap_eV": {"HSE06": 8.17, "DD-r²SCAN": 10.51, "r²SCAN": 7.15}, "gap_under_pressure_meV_per_GPa": {"HSE06": 51.3, "DD-r²SCAN": 50.2, "r²SCAN": 49.6, "G₀W₀": 56.8}, "dipole_to_add_per_unit_charge_for_the_conduction_band_in_HSE06_eV": [17.6, 17.6, 5.3, 0.0, 0.0, 0.0]}, "states": [{"charge": 0, "net_spin_μB": 2, "structure_in_HSE06": {"point_group_within_0.04_Å": "2", "in_words": "One C has 2 Al at 1.93 Å and 2 Al at 2.09 Å, and lies on a site of O, which in the perfect crystal has 4 neighbours at a mean 1.91 Å. The largest moments, in μB, are 1.17 on C, 0.10 on Al and 0.10 on Al.", "nearest_atoms_Å": ["C 0.00 0.00 0.00", "Al -0.85 -1.47 -0.93", "Al 1.70 0.00 0.93", "Al -0.84 1.32 -1.39", "Al -0.72 1.39 1.38"]}, "Bader_charges_and_volumes_in_HSE06": "C -1.69 e and 14.2 Å³; the perfect host's Al +2.59 e and 3.1 Å³; the perfect host's O -1.72 e and 12.0 Å³", "elastic_dipole_eV": {"HSE06": [8.5, 5.7, 11.5, 3.0, 5.1, 2.4], "DD-r²SCAN": [9.1, 6.1, 12.3, 3.2, 5.6, 2.6], "r²SCAN": [8.5, 5.6, 11.4, 3.0, 5.1, 2.5]}, "relaxation_volume_Å3": {"HSE06": 5.4, "DD-r²SCAN": 5.4, "r²SCAN": 5.4}, "slopes_of_the_formation_energy": {"meV_per_%_of_biaxial_strain": {"(0 0 1)": {"HSE06": -86, "DD-r²SCAN": -93, "r²SCAN": -87}}, "meV_per_%_of_strain_under_uniaxial_stress": {"[1 0 0], [1 1 0]": {"HSE06": -43, "DD-r²SCAN": -46, "r²SCAN": -44}, "[0 1 0]": {"HSE06": -5, "DD-r²SCAN": -7, "r²SCAN": -4}}}}, {"charge": -1, "net_spin_μB": 1, "structure_in_HSE06": {"point_group_within_0.04_Å": "2", "in_words": "One C has 4 Al at 1.88 to 1.96 Å, and lies on a site of O, which in the perfect crystal has 4 neighbours at a mean 1.91 Å. The largest moments, in μB, are 0.58 on C.", "nearest_atoms_Å": ["C 0.00 0.00 0.00", "Al -1.67 -0.12 0.86", "Al 0.73 -1.50 -0.86", "Al 0.82 1.22 -1.30", "Al 0.65 1.32 1.30"]}, "Bader_charges_and_volumes_in_HSE06": "C -2.34 e and 15.1 Å³", "elastic_dipole_eV": {"HSE06": [14.0, 14.7, 5.5, 2.5, -4.3, 0.6], "DD-r²SCAN": [14.7, 15.4, 6.0, 2.7, -4.7, 0.6], "r²SCAN": [13.9, 14.5, 5.2, 2.5, -4.3, 0.6]}, "relaxation_volume_Å3": {"HSE06": 7.0, "DD-r²SCAN": 6.9, "r²SCAN": 6.9}, "relaxation_volume_with_the_Fermi_level_at_the_conduction_band_Å3": {"HSE06": -1.3, "DD-r²SCAN": -1.2, "r²SCAN": -1.1}, "slopes_of_the_formation_energy": {"meV_per_%_of_biaxial_strain": {"(0 0 1)": {"HSE06": -261, "DD-r²SCAN": -273, "r²SCAN": -259}}, "meV_per_%_of_strain_under_uniaxial_stress": {"[1 0 0], [0 1 0]": {"HSE06": -83, "DD-r²SCAN": -87, "r²SCAN": -82}, "[1 1 0]": {"HSE06": -109, "DD-r²SCAN": -115, "r²SCAN": -109}}}}, {"charge": -2, "net_spin_μB": 0, "structure_in_HSE06": {"point_group_within_0.1_Å": "1", "in_words": "One C has 5 Al at 1.88 to 2.00 Å, and lies 0.18 Å from a site of O, which in the perfect crystal has 4 neighbours at a mean 1.91 Å. One Al lies between the sites, with 3 O at 1.78 to 1.85 Å, 1 C at 1.98 Å and 1 Al at 2.57 Å. A site of Al, which in the perfect crystal has 6 neighbours at a mean 1.91 Å, is empty, with 3 O at 1.87 to 1.94 Å and 3 O at 2.10 to 2.11 Å from its middle.", "nearest_atoms_Å": ["C 0.41 -0.86 1.44", "Al -0.16 0.35 -0.01", "O 1.50 0.48 -0.63", "O -1.27 -0.92 -0.62", "O -0.96 1.95 -0.47", "Al -0.24 0.51 2.55", "Al 2.18 -0.85 0.78", "Al -0.19 -2.27 0.25", "Al -0.27 -2.14 2.81", "O 0.53 -0.82 -2.86", "O -1.80 0.51 -2.87", "O 0.52 1.84 -2.87"]}, "Bader_charges_and_volumes_in_HSE06": "C -3.07 e and 15.6 Å³; Al +2.53 e and 3.4 Å³", "elastic_dipole_eV": {"HSE06": [28.2, 21.9, 10.1, 3.6, -2.4, 1.0], "DD-r²SCAN": [29.5, 23.0, 10.6, 3.9, -2.6, 1.1], "r²SCAN": [27.9, 21.6, 9.3, 3.7, -2.4, 1.1]}, "relaxation_volume_Å3": {"HSE06": 12.3, "DD-r²SCAN": 12.0, "r²SCAN": 12.1}, "relaxation_volume_with_the_Fermi_level_at_the_conduction_band_Å3": {"HSE06": -4.2, "DD-r²SCAN": -4.1, "r²SCAN": -3.8}, "slopes_of_the_formation_energy": {"meV_per_%_of_biaxial_strain": {"(0 0 1)": {"HSE06": -452, "DD-r²SCAN": -475, "r²SCAN": -451}}, "meV_per_%_of_strain_under_uniaxial_stress": {"[1 0 0]": {"HSE06": -192, "DD-r²SCAN": -202, "r²SCAN": -193}, "[0 1 0]": {"HSE06": -126, "DD-r²SCAN": -133, "r²SCAN": -126}, "[1 1 0]": {"HSE06": -157, "DD-r²SCAN": -166, "r²SCAN": -158}}}}], "levels": [{"transition": "(0/-1)", "above_the_valence_band_eV": {"HSE06": 3.76, "DD-r²SCAN": 4.95, "r²SCAN": 3.01}, "growth_of_its_distance_from_the_valence_band_meV_per_GPa": {"HSE06": 10, "DD-r²SCAN": 9, "r²SCAN": 9}, "growth_of_its_distance_from_the_conduction_band_meV_per_GPa": {"HSE06": 41, "DD-r²SCAN": 41, "r²SCAN": 40}}, {"transition": "(-1/-2)", "above_the_valence_band_eV": {"HSE06": 5.4, "DD-r²SCAN": 6.8, "r²SCAN": 4.74}, "growth_of_its_distance_from_the_valence_band_meV_per_GPa": {"HSE06": 33, "DD-r²SCAN": 32, "r²SCAN": 32}, "growth_of_its_distance_from_the_conduction_band_meV_per_GPa": {"HSE06": 18, "DD-r²SCAN": 18, "r²SCAN": 17}}], "agreement_of_the_methods": "Each of the defect's volumes and slopes has 3 methods. Of the 18 that aren't close to zero, they agree on every sign, and their range is a median 5% of the largest size. They agree on the order of the charges' volumes.", "series_in_HSE06": {"hydrostatic_pressure": {"volume_change_%": [-1.5, 0.0, 1.5], "pressure_GPa": [3.99, 0.0, -3.74], "band_gap_eV": [8.369, 8.17, 7.973], "charge_0": {"change_in_formation_energy_meV": [131, 0, -129], "mean_distance_from_C_to_its_4_nearest_Al_Å": [2.0, 2.011, 2.022]}, "charge_-1": {"change_in_formation_energy_meV": [169, 0, -167], "mean_distance_from_C_to_its_4_nearest_Al_Å": [1.914, 1.923, 1.932]}, "charge_-2": {"change_in_formation_energy_meV": [293, 0, -295], "mean_distance_from_C_to_its_5_nearest_Al_Å": [1.929, 1.938, 1.947]}, "(0/-1)_above_the_valence_band_eV": [3.794, 3.756, 3.717], "(-1/-2)_above_the_valence_band_eV": [5.526, 5.402, 5.274]}, "biaxial_strain_on_(0 0 1)": {"strain_%": [-2.0, -1.0, 0.0, 1.0, 2.0], "stress_GPa": [-13.01, -6.29, 0.0, 5.88, 11.37], "volume_change_per_unit_strain": 1.52, "band_gap_eV": [8.594, 8.408, 8.17, 7.843, 7.519], "rise_of_the_valence_top_beyond_its_mean_slope_meV": [222, 88, 0, -2, -6], "charge_0": {"change_in_formation_energy_meV": [158, 83, 0, -90, -186], "mean_distance_from_C_to_its_4_nearest_Al_Å": [1.985, 1.998, 2.011, 2.025, 2.039]}, "charge_-1": {"change_in_formation_energy_meV": [296, 172, 0, -260, -519], "mean_distance_from_C_to_its_4_nearest_Al_Å": [1.902, 1.913, 1.923, 1.934, 1.945]}, "charge_-2": {"change_in_formation_energy_meV": [450, 274, 0, -451, -898], "mean_distance_from_C_to_its_5_nearest_Al_Å": [1.916, 1.927, 1.938, 1.949, 1.961]}, "(0/-1)_above_the_valence_band_eV": [3.893, 3.845, 3.756, 3.585, 3.423], "(-1/-2)_above_the_valence_band_eV": [5.556, 5.504, 5.402, 5.211, 5.022]}, "uniaxial_stress_along_[1 0 0]_unless_another_is_named": {"strain_%": [-1.0, 0.0, 1.0], "stress_GPa": [-4.3, 0.0, 4.23], "volume_change_per_unit_strain": 0.53, "band_gap_eV": [8.242, 8.17, 8.053], "rise_of_the_valence_top_beyond_its_mean_slope_meV": [40, 0, 0], "charge_0": {"direction": ["[0 1 0]", null, "[1 0 0]"], "change_in_formation_energy_meV": [4, 0, -44], "mean_distance_from_C_to_its_4_nearest_Al_Å": [2.005, 2.011, 2.015]}, "charge_-1": {"direction": ["[1 0 0]", null, "[1 1 0]"], "change_in_formation_energy_meV": [42, 0, -109], "mean_distance_from_C_to_its_4_nearest_Al_Å": [1.919, 1.923, 1.927]}, "charge_-2": {"direction": ["[0 1 0]", null, "[1 0 0]"], "change_in_formation_energy_meV": [45, 0, -194], "mean_distance_from_C_to_its_5_nearest_Al_Å": [1.934, 1.938, 1.942]}, "(0/-1)_above_the_valence_band_eV": [3.793, 3.756, 3.691], "(-1/-2)_above_the_valence_band_eV": [5.405, 5.402, 5.316]}}, "run_times": ["HSE06 relaxation and search for lower states of the perfect supercell, in the DFT code (190 atoms): 35 s on one H200.", "HSE06 relaxation and search for lower states, in the DFT code, 3 runs (190 atoms): 24 to 26 s each on one H200.", "HSE06 relaxations and searches for lower states under strain of the perfect supercell, in the DFT code (190 atoms): 43 s on one H100.", "HSE06 relaxations and searches for lower states under strain of the perfect supercell, in the DFT code, 4 runs (190 atoms): 38 to 74 s each on one H200.", "HSE06 relaxations and searches for lower states under strain, in the DFT code, 3 runs (190 atoms): 152 to 173 s each on one H200.", "DD-r²SCAN relaxation and search for lower states of the perfect supercell, in the DFT code (190 atoms): 36 s on one H200.", "DD-r²SCAN relaxation and search for lower states, in the DFT code, 3 runs (190 atoms): 35 to 42 s each on one H200.", "r²SCAN relaxation and search for lower states of the perfect supercell, in the DFT code (190 atoms): 118 s on 8 vCPUs (AMD EPYC).", "r²SCAN relaxation and search for lower states, in the DFT code, 3 runs (190 atoms): 129 to 217 s each on 8 vCPUs (AMD EPYC)."]}